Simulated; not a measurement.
{"property": "segregation of a dopant, solute or vacancy to a planar fault", "host": "Ge", "host_structure": "hexagonal-diamond", "fault": "I3 (T2) stacking fault on (0 0 0 1)", "guest": "interstitial Li, at a charge of +1", "series": ["Interstitials at the I3 (T2) stacking fault on (0 0 0 1) in hexagonal-diamond Ge"], "definition": "A segregation energy is that of the cell with the guest at a site, less that with it at the reference, 13.2 Å from the fault's middle. A negative one means that the fault binds the guest. The cell has a uniform background of opposite charge, and no free carriers. The record is for this charge alone, which needn't be the stable one.", "method": "r²SCAN in VASP 6.6.1, with plane waves and PAW, in a fixed periodic cell of 192 sites, in which the faults lie 26 Å apart and the guest 13.9 Å from its images. The learned potential PET-MAD, which knows no charge, relaxed 16 starts, in the empty spheres and bonds near the fault and far from it. r²SCAN relaxed every atom from 13 starts, among them the potential's lowest forms, shaken and without symmetry. It took the PAW files Ge and Li_sv, and our own optimiser moved the atoms. Any Bader charges are critic2's, on VASP's grid, and any moments are within the PAW spheres. The plane waves had a cutoff of 520 eV, with Gaussian smearing of 0.01 eV, and energies are taken to zero width. The k-mesh was 2×2×1, shifted off Γ. Each final structure was run with and without spin, unless it had closed shells and a gap of over 0.4 eV, and the lower state kept. HSE06 and PBEsol repeated the main sites as single points on r²SCAN's structures, at 520 and 520 eV. The structures were scaled by 1.004 for PBEsol, which brings the pure host to that functional's own volume. HSE06 began from r²SCAN's spin, at the one k-point (¼, ¼, ¼) and with a coarser grid for the orbitals, and its energies add r²SCAN's change from those to its own mesh and grid. There is no spin–orbit coupling, and no vibration or temperature. Neighbours are listed out to 2.99 Å, or to 1.22 times the nearest one's distance if that is more. The clean fault's and the perfect crystal's values are from smaller cells, with their own meshes and cutoffs. VASP's warning BRMIX is harmless where it comes from starting a charged cell with neutral atoms' densities.", "known_errors": "No segregation energy has been checked against a measurement. Wider or longer cells moved ten guests' energies by 0.003 eV (3%) on average, and at most by 0.019. A search with about three times the starts, and harder shakes, changed one of 32 cases drawn at random by over 0.01 eV: an interstitial H, by 0.08. None of those guests had a lone pair. Any checks and tests that are quoted were made in another program, our DFT code, on like cells. On 33 cases in semiconductors, the two programs' segregation energies differed on average by 0.005 eV (2%) in r²SCAN and 0.004 (2%) in HSE06, and at most by 0.04 of 1.5 eV.", "segregation_energy_on_the_lowest_site_found_in_or_beside_the_fault_eV": {"r2SCAN": 0.025, "HSE06": 0.024, "PBEsol": 0.028}, "agreement": "The methods agree on the sign. They span 0.004, or 16% of their mean size.", "sites": [{"height_ang": 0.0, "segregation_energy_eV": {"r2SCAN": 0.025, "HSE06": 0.024, "PBEsol": 0.028}, "r2SCAN": {"neighbours_ang": "2 Ge at 2.675, 4 Ge at 2.681, 2 Ge at 3.108, 3 Ge at 3.113, 1 Ge at 3.119", "bader_charge_e": 0.9, "gap_on_a_mesh_that_misses_the_band_edges_eV": 0.65}}, {"height_ang": -2.89, "segregation_energy_eV": {"r2SCAN": 0.086}, "r2SCAN": {"neighbours_ang": "3 Ge at 2.537, 1 Ge at 2.542, 2 Ge at 2.851, 1 Ge at 2.855, 3 Ge at 2.863", "bader_charge_e": 0.9, "gap_on_a_mesh_that_misses_the_band_edges_eV": 0.66}}, {"height_ang": 3.7, "segregation_energy_eV": {"r2SCAN": 0.085}, "r2SCAN": {"neighbours_ang": "3 Ge at 2.537, 1 Ge at 2.544, 3 Ge at 2.852, 3 Ge at 2.864", "bader_charge_e": 0.9, "gap_on_a_mesh_that_misses_the_band_edges_eV": 0.67}}, {"height_ang": 11.58, "segregation_energy_eV": {"r2SCAN": 0.582}, "r2SCAN": {"neighbours_ang": "3 Ge at 2.444, 3 Ge at 2.455", "bader_charge_e": 0.8, "gap_on_a_mesh_that_misses_the_band_edges_eV": 0.7}}, {"height_ang": -13.19, "role": "the reference", "stands_at_eV": 0.0, "r2SCAN": {"neighbours_ang": "6 Ge at 2.678, 4 Ge at 3.112, 2 Ge at 3.115", "bader_charge_e": 0.9, "gap_on_a_mesh_that_misses_the_band_edges_eV": 0.74}}], "clean_fault_r2SCAN": {"energy_mJ_per_m2": -93.2, "expansion_along_the_normal_ang": -0.052, "volume_for_each_site_ang3": 22.84}, "perfect_crystal_r2SCAN": {"space_group": "P6_3/mmc (194)", "unstrained_cell_to_which_the_indices_refer": {"a_ang": 4.0, "b_ang": 4.0, "c_ang": 6.608, "alpha": 90.0, "beta": 90.0, "gamma": 120.0}, "bulk_modulus_at_fixed_shape_and_sites_GPa": 74, "unstrained_gap_on_its_own_denser_mesh_eV": 0.1}, "structures_r2SCAN": {"about": "The atoms are those nearest the guest, in Å from it, with z along the fault's normal.", "cell_ang": [[11.999, -6.927, 0.0], [0.0, 13.855, 0.0], [0.0, 0.0, 26.379]], "at_a_height_of_0.0_ang": ["Li 0.000 0.000 0.000", "Ge -0.001 2.359 1.258", "Ge -0.001 2.358 -1.266", "Ge 2.046 -1.187 1.257", "Ge -2.047 -1.187 1.258", "Ge 2.045 -1.187 -1.266", "Ge -2.047 -1.186 -1.266", "Ge 2.008 1.155 2.071", "Ge -2.009 1.155 2.071", "Ge 0.000 -2.324 2.070", "Ge 2.009 1.155 -2.079", "Ge -2.009 1.155 -2.079", "Ge 0.000 -2.325 -2.080"], "at_the_reference": ["Li 0.000 0.000 0.000", "Ge -2.046 1.182 1.255", "Ge 0.001 -2.364 1.255", "Ge 2.048 1.182 1.255", "Ge -2.046 1.181 -1.262", "Ge 0.000 -2.364 -1.262", "Ge 2.047 1.181 -1.261", "Ge 0.000 2.319 2.072", "Ge -2.009 -1.161 2.073", "Ge 2.010 -1.161 2.072", "Ge -0.001 2.319 -2.079", "Ge 2.009 -1.162 -2.078", "Ge -2.010 -1.161 -2.078"]}, "run_times": ["r²SCAN relaxation of the perfect crystal, in VASP (4 atoms): 275 s on 16 vCPUs (AMD EPYC).", "r²SCAN relaxation of a fault, with single points of it and of the perfect crystal, in VASP (16 atoms): 257 s on 32 vCPUs (AMD EPYC).", "a search of a guest's sites and forms on the learned potential PET-MAD (192 atoms): 125 s on 16 vCPUs (AMD EPYC).", "r²SCAN runs of the wide cell without a guest, in VASP, 2 runs (192 atoms): 1,336 to 2,757 s each on 32 vCPUs (AMD EPYC, Intel Xeon).", "r²SCAN relaxation and single point of a guest at one site, in VASP, 13 runs (193 atoms): 2,494 to 16,699 s each on 32 vCPUs (AMD EPYC, Intel Xeon).", "HSE06 single points on r²SCAN's structures, in VASP, 2 runs (193 atoms): 4,850 to 4,922 s each on 32 vCPUs (AMD EPYC).", "PBEsol search for the perfect crystal's volume, in VASP (4 atoms): 21 s on 16 vCPUs (AMD EPYC).", "PBEsol single points on r²SCAN's structures, in VASP, 2 runs (193 atoms): 540 to 2,002 s each on 32 vCPUs (AMD EPYC)."]}